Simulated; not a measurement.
{"formula": "Ba2InCmTe5", "space_group": "Cmc2_1", "property": "magnetic ground state among collinear orders", "method": {"name": "r²SCAN+rVV10", "program": "dft", "known_error": "On compounds of Ce, Yb and the actinides in our tests, it told rightly whether a magnet has a net moment or is an antiferromagnet in 29 of 41, and gave moments to 30 of 43 that have no magnetic order."}, "notes": ["The moments are spins alone, and a site's is that within a sphere whose radius is about 0.4 of its atom's shortest bond.", "The values with spin–orbit coupling rest on a further run, with no atom moved and the spins started along c. All the others leave it out.", "Nearly all the compounds of Cm from which the hull is built are copies of like elements' compounds, so a missing competing phase is likelier than usual.", "Without spin–orbit coupling, a narrow gap in r²SCAN+rVV10 of a compound of Sb, Te, Hg or Tl can be too wide as well as too narrow.", "With spin–orbit coupling a gap in r²SCAN+rVV10 is usually too narrow, so it needn't be nearer the real one than the gap without."], "caution": "Some of these results are doubtful; see the notes after them.", "structure": {"cell": {"a": 4.575, "b": 20.319, "c": 14.181}, "sites": [["Ba", "4a", 0, 0.1183, 0], ["Ba", "4a", 0, 0.1293, 0.3656], ["In", "4a", 0, 0.4437, 0.248], ["Cm", "4a", 0, 0.2086, 0.6648], ["Te", "4a", 0, 0.0473, 0.6312], ["Te", "4a", 0, 0.2922, 0.0182], ["Te", "4a", 0, 0.3109, 0.3205], ["Te", "4a", 0, 0.3575, 0.6807], ["Te", "4a", 0, 0.4958, 0.9202]], "relaxed_in": "r²SCAN+rVV10", "starting_structure": "a guess, made by putting other elements into another crystal's structure, with its cell estimated from like compounds, by learned potentials and a fit to DFT's volumes"}, "values": {"magnetic_order": "antiferromagnetic", "kind_of_order_is_decided_in_this_method": true, "net_moment_μB_per_formula_unit": 0.0, "site_moments_μB": {"Cm": [6.81, -6.81]}, "with_spin_orbit": {"sizes_of_spin_moments_μB": {"Cm": 6.65}}, "without_it_on_the_same_k_points": {"sizes_of_spin_moments_μB": {"Cm": 6.81}}, "list_of_orders": [{"order": "the ground state's order (spins opposed in all of the Cm–Cm pairs at 4.57 Å, half at 7.64 Å and half at 10.41 Å)", "energy_meV_per_magnetic_atom": -1.8}, {"order": "spins opposed in none of the Cm–Cm pairs at 4.57 Å, all at 7.64 Å and all at 10.41 Å", "energy_meV_per_magnetic_atom": -0.2}, {"order": "spins opposed in none of the Cm–Cm pairs at 4.57 Å, all at 7.64 Å and none at 10.41 Å", "energy_meV_per_magnetic_atom": -0.2}, {"order": "spins opposed in none of the Cm–Cm pairs at 4.57 Å, half at 7.64 Å and all at 10.41 Å", "energy_meV_per_magnetic_atom": -0.1}, {"order": "parallel spins", "energy_meV_per_magnetic_atom": 0}]}, "ground_state": {"method": "r²SCAN+rVV10", "program": "dft", "energy_above_hull_meV_per_atom": 0}, "notes_on_the_results": {"notes": ["By their coarse meshes of k-points, the list's energies can be several meV off.", "Spins are opposed in all of the Cm–Cm pairs at 4.57 Å. The spins form (110) layers 1.9 to 2.6 Å apart, two up and two down.", "This is the lowest state found from seven collinear starts. The list's distances and energies, per Cm, are from rougher runs with fewer k-points, on the structure relaxed from parallel spins. With the full k-points, and relaxed only where that promised a gain, this state lies 1.7 meV per Cm below parallel spins. Relaxing this order promised next to no gain, so its structure is the one to which the parallel start relaxed. The list leaves out further states, from −0.1 up.", "The ground state's band edges weren't searched for again with spin–orbit coupling, so its gap with that may be too wide."]}}